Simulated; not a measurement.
{"property": "binding of a point defect to a dislocation", "host": "Au", "host_structure": "fcc", "dislocation": "1/2⟨110⟩ edge dislocation", "burgers_vector": "1/2⟨110⟩, 2.89 Å long", "line": "⟨112⟩", "glide_plane": "{111}", "defect": "Pd in place of Au", "series": ["Substitutes for Au, and its vacancy, at the 1/2⟨110⟩ edge dislocation in Au, by defect", "Pd in place of Au at the dislocations of Au, by dislocation", "Substitutional Pd at the 1/2⟨110⟩ edge dislocation in fcc elements, by host"], "definition": "The defect's energy in the perfect crystal less that at its best place found at the core, each over the same cell without it, so that a positive value means attraction. The defect is defined by the atoms added and removed, and may take any shape.", "cell": "A periodic cell of 744 atoms, 10.0 Å long along the line, has two straight dislocations of opposite sign. Each lies 26 Å from the nearest other, and the cell was strained to cancel its mean normal stresses across the line, which leaves shear stresses of up to 0.5 GPa. Like dislocations repeat every 45 Å on a glide plane, which makes a split or spread core narrower than a lone one. One dislocation takes the defect.", "method": "Plane-wave PAW DFT in our DFT code, at 0 K, with no vibrations or spin–orbit coupling. Every run has a cutoff of 330 eV (the middle of its fade, and below the program's default for many elements), with our DFT code's larger frozen core for Au, and Gaussian smearing of 0.25 eV. PBEsol relaxed the structures, at its own lattice. The values in r²SCAN and RPBE are single points on those, scaled to each one's own volume. Each supercell's energy follows our DFT code's search for lower electronic states, magnetic ones included. The reference is a perfect supercell of 288 atoms with the same length along the line. Forces are under 0.02 eV/Å, with the atoms over 12 Å across the line from the defect held, on a 1×1×2 k-mesh that is shifted by a quarter step. Half-shifted meshes of 2×2×6 and 3×3×6 in the two cells, run from the same moments with no new search, change PBEsol's binding by -0.06 eV, which is added to each method's value. They also decide between places within 0.08 eV.", "search": "At the core the learned potential PET-MAD made 38 relaxations, from unlike sites and from random leaps. DFT relaxed 6 structures: the lowest of those and some sites picked for their strain or bonding. The perfect crystal was searched likewise, with 1 in DFT.", "known_errors": "This kind of calculation narrowly missed its check against measurements. r²SCAN gave 9 of 13 bindings within a factor of 1.5 (median error 18%), while H in Al, N in Fe, O in Ta and Ag in Al were 36 to 70% too weak. Differences between like cases had 13 of 16 signs right, but a median error of 53%, where 50% was allowed. That covers only the hosts Al, Fe, Ni, Cu, Ag, Ta and W. In a test with embedded-atom potentials, this cell bound a vacancy 16% more strongly in Al and 26% more strongly in Cu than a cell over twice as wide. In 5 DFT repeats, a line at least half as long again changed the binding by 0.015 eV (3%) on average. In 11 random cases, a search twice as wide and from another seed changed none by over 0.03 eV (3%). On nine bindings in Al, Cu, Mo and W, eight of them in smaller cells, r²SCAN in VASP differed by 0.012 eV (2%) on average, and by at most 0.035 eV (9%). On 27 in Al, Nb and Ta it differed by 0.029 eV (4%) on average, and most for Fe, whose moments differed too: by 0.12 eV (14%) in Ta, and by 0.23 eV in Nb, where our DFT code found no binding. In 58 tests of r²SCAN, PBEsol and RPBE on small cells, these settings gave forces within 0.5% of those at 600 eV with the default cores.", "doubts": ["Some of these results are doubtful; see the notes after them."], "binding_energy_eV": {"PBEsol": 0.02, "r²SCAN": 0.0, "RPBE": 0.0}, "agreement": "At least one is within 0.03 eV of zero, so the sign is unsure. They span 0.02 eV, or 300% of their mean size.", "by_place": {"about": "PBEsol's binding at each unlike place that it relaxed, on the relaxations' mesh, plus the finer meshes' change of the best place's binding. So the other rows can be 0.1 eV off.", "columns": ["x from the core's middle (Å)", "y", "the clean site's volume (% over the crystal's)", "nearest atoms", "binding (eV)"], "rows": [[5.6, -3.3, -1.0, "12 Au at 2.80–2.90 Å", 0.02], [-2.9, -5.7, -0.7, "12 Au at 2.80–2.92 Å", 0.0], [15.3, -0.4, 0.0, "12 Au at 2.84–2.88 Å", 0.0, "between the dislocations"], [-5.5, -0.9, -1.3, "11 Au at 2.73–2.90 Å", -0.03], [-4.2, -0.9, -1.4, "11 Au at 2.73–2.92 Å", -0.04], [-4.7, 1.6, 5.3, "13 Au at 2.78–3.39 Å", -0.13]]}, "structures_in_PBEsol": {"about": "Of the main states. Atoms are given in Å from the guest, with z along the line, and at the core y normal to {111}. The crystal's nearest neighbours are 2.89 Å apart. A Löwdin charge depends on its basis, and suits only a comparison of the two places.", "clean_core": {"atoms_unlike_the_crystal's_by_common_neighbour_analysis_in_5.00_ang_of_line": {"hcp": 10, "other": 9}}, "at_the_core": {"ang_from_the_core's_middle": 6.5, "side": "the extra half-plane's (compressed)", "clean_site's_Voronoi_volume_percent_over_the_crystal's": -1.0, "nearest_atoms": "12 Au at 2.80–2.90 Å", "ang_off_its_site": 0.0, "host_atoms_that_moved_over_0.3_bonds": 0, "Lowdin_charge_e": -0.07, "moment_added_to_the_cell_muB": 0.0, "atoms": ["Pd 0.00 0.00 0.00", "Au 2.79 0.11 0.07", "Au -2.80 -0.03 -0.07", "Au 1.40 0.04 -2.44", "Au -1.40 -0.02 2.44", "Au 1.44 -2.32 -0.78", "Au 1.27 2.42 0.88", "Au -1.37 -2.39 -0.83", "Au -1.47 2.36 0.74", "Au 1.40 0.05 2.52", "Au -1.40 -0.03 -2.52", "Au 0.03 -2.36 1.68", "Au -0.10 2.37 -1.67", "Au 2.66 2.51 -1.56", "Au 2.86 -2.28 1.73", "Au -2.80 -2.42 1.65", "Au 0.03 -2.39 -3.31", "Au -0.10 2.40 3.32", "Au -2.85 2.39 -1.83"]}, "in_the_perfect_crystal": {"nearest_atoms": "12 Au at 2.86–2.87 Å", "ang_off_its_site": 0.01, "host_atoms_that_moved_over_0.3_bonds": 0, "Lowdin_charge_e": -0.07, "moment_added_to_the_cell_muB": 0.0, "atoms": ["Pd 0.00 0.00 0.00", "Au 0.00 -2.34 1.65", "Au 0.00 2.34 -1.65", "Au -1.43 2.34 0.83", "Au -2.86 0.00 0.00", "Au 2.86 0.00 0.00", "Au 1.43 -2.34 -0.83", "Au 1.43 2.34 0.83", "Au -1.43 0.00 -2.48", "Au 1.43 0.00 2.48", "Au -1.43 -2.34 -0.83", "Au -1.43 0.00 2.48", "Au 1.43 0.00 -2.48", "Au -2.88 2.35 -1.66", "Au 2.89 -2.36 1.66", "Au -2.89 -2.36 1.66", "Au 2.89 2.36 -1.67", "Au 0.00 2.35 3.34", "Au 0.00 -2.36 -3.34"]}}, "notes_on_the_results": {"doubts": ["The defect is hardly bound or is repelled, so the value is only that of the best place tried, 6 Å from the core's middle, and would tend to zero farther out."]}, "run_times": ["PBEsol relaxation of the host alone in the dipole's cell, with a search for lower electronic states, in our DFT code (744 atoms): 308 s on one H100.", "a search of a defect's sites and shapes, with the learned potential PET-MAD, 2 runs (288 to 744 atoms): 147 to 193 s each on 16 vCPUs (AMD EPYC 9755).", "PBEsol relaxation of the defect in the dipole's cell, with a search for lower electronic states, in our DFT code, 6 runs (744 atoms): 235 to 257 s each on one H100.", "PBEsol single point of the host alone in the dipole's cell, on a finer mesh, in our DFT code (744 atoms): 249 s on one H100.", "PBEsol single point of the defect in the dipole's cell, on a finer mesh, in our DFT code, 3 runs (744 atoms): 171 to 288 s each on one H100.", "r²SCAN single point of the defect in the dipole's cell, with a search for lower electronic states, in our DFT code (744 atoms): 345 s on one H100.", "r²SCAN single point of the host alone in the dipole's cell, with a search for lower electronic states, in our DFT code (744 atoms): 338 s on one H100.", "RPBE single point of the defect in the dipole's cell, with a search for lower electronic states, in our DFT code (744 atoms): 220 s on one H100.", "RPBE single point of the host alone in the dipole's cell, with a search for lower electronic states, in our DFT code (744 atoms): 200 s on one H100.", "PBEsol relaxation of the host alone in the perfect supercell, with a search for lower electronic states, in our DFT code (288 atoms): 30 s on one H100.", "PBEsol relaxation of the defect in the perfect supercell, with a search for lower electronic states, in our DFT code (288 atoms): 42 s on one H100.", "PBEsol single point of the host alone in the perfect supercell, on a finer mesh, in our DFT code (288 atoms): 30 s on one H100.", "PBEsol single point of the defect in the perfect supercell, on a finer mesh, in our DFT code (288 atoms): 37 s on one H100.", "r²SCAN single point of the defect in the perfect supercell, with a search for lower electronic states, in our DFT code (288 atoms): 45 s on one H100.", "r²SCAN single point of the host alone in the perfect supercell, with a search for lower electronic states, in our DFT code (288 atoms): 42 s on one H100.", "RPBE single point of the defect in the perfect supercell, with a search for lower electronic states, in our DFT code (288 atoms): 30 s on one H100.", "RPBE single point of the host alone in the perfect supercell, with a search for lower electronic states, in our DFT code (288 atoms): 31 s on one H100."]}